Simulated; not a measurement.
{"property": "energy of slip along a plane", "host": "CdS", "host_structure": "wurtzite", "slip": "slip by 1/3[2 -1 -1 0] on (0 0 0 1), in the shuffle set", "series": ["The slip by 1/3[2 -1 -1 0] on (0 0 0 1), in the shuffle set in wurtzite crystals", "Slip in wurtzite CdS"], "definition": "It's the generalised stacking-fault energy: the excess over the perfect crystal, for each unit of area, as the crystal above a plane slips on that below. Its highest value is the unstable fault energy, and isn't a dislocation's Peierls barrier. On the straight path the atoms and the cell relax only along the normal. Its second half mirrors its first. On the free path they also relax sideways, at right angles to the vector. No atom relaxes along the vector, and the plane keeps its smallest cell, so a lower route may exist. Where the plane has unlike gaps between its layers of atoms, the curve is for one of them, which the structure shows.", "method": "r²SCAN, with plane waves and PAW, in a leaning periodic cell of 12 atoms with no vacuum, and one slip plane in its 20 Å. The learned potential PET-MAD mapped 165 shifts, up to 1.5 Å to either side of the straight path. Its lowest route gave the free path's starts. The plane waves faded out smoothly about a cutoff of 390 eV, with Gaussian smearing of 0.05 eV, and energies are taken to zero width. It was relaxed on 7×7×1 (generalised) k-points, and its energy is on 11×11×1 (generalised). The DFT code's search for lower electronic states ran on each final structure, and included magnetic ones. HSE06, PBEsol and LDA repeated the highest points as single points on r²SCAN's structures, at 300, 300 and 300 eV. The structures were scaled by 0.991 for PBEsol and 0.979 for LDA, which brings the pure host to that functional's own volume. HSE06 took the coarser mesh, and its energies add r²SCAN's change from that to the finer one. There is no spin–orbit coupling, and no vibration or temperature. Neighbours are listed out to 3.10 Å, or to 1.22 times the nearest one's distance if that is more.", "known_errors": "The energy of slip hasn't been checked against measurements. Cells half as long again moved six curves' tops by 0.3% on average. A search on a wider grid, with about four times the points, found no lower unbroken path for any of 20 curves drawn at random.", "geometry_r2SCAN": {"vector_in_the_printed_cells_ang": [-2.082, 3.606, 0.0], "its_length_ang": 4.164, "gap_between_the_atomic_planes_ang": 2.55}, "straight_path": {"highest_energy_mJ_per_m2": {"r2SCAN": 560, "HSE06": 610, "PBEsol": 547, "LDA": 566}, "agreement": "The methods agree on the sign. They span 63, or 11% of their mean size.", "its_share_of_the_vector": 0.5, "steepest_slope_r2SCAN_GPa": 4.55, "curve_r2SCAN": {"share_of_the_vector": [0.062, 0.125, 0.188, 0.25, 0.312, 0.375, 0.438, 0.5], "energy_mJ_per_m2": [12.4, 49.7, 113, 201, 311, 427, 522, 560], "restoring_stress_GPa": [0.95, 1.92, 2.91, 3.86, 4.49, 4.29, 2.73, 0.0], "expansion_along_the_normal_ang": [0.0, -0.02, -0.04, -0.06, -0.08, -0.08, -0.08, -0.07], "gap_on_the_mesh_eV": [2.14, 2.12, 2.07, 2.0, 1.91, 1.8, 1.72, 1.68], "shortest_distance_across_the_plane_ang": ["Cd–S 2.55", "Cd–S 2.57", "Cd–S 2.59", "Cd–S 2.63", "Cd–S 2.70", "Cd–S 2.80", "Cd–S 2.94", "Cd–S 3.10"]}, "at_the_highest_point_r2SCAN": {"on_the_coarser_mesh_mJ_per_m2": 560, "nearest_inequivalent_atoms": [{"element": "Cd", "height_ang": -4.61, "neighbours_ang": "3 S at 2.545, 1 S at 2.552", "bader_charge_e": 0.94}, {"element": "S", "height_ang": -2.05, "neighbours_ang": "1 Cd at 2.552, 3 Cd at 2.568", "bader_charge_e": -0.91}, {"element": "Cd", "height_ang": -1.15, "neighbours_ang": "3 S at 2.568, 2 S at 3.104", "bader_charge_e": 0.98}, {"element": "S", "height_ang": 1.15, "neighbours_ang": "3 Cd at 2.582, 2 Cd at 3.104", "bader_charge_e": -0.99}, {"element": "Cd", "height_ang": 2.09, "neighbours_ang": "1 S at 2.540, 3 S at 2.582", "bader_charge_e": 0.92}, {"element": "S", "height_ang": 4.63, "neighbours_ang": "4 Cd at 2.542", "bader_charge_e": -0.94}], "cell_ang": [[4.164, 0.0, 0.0], [2.082, 3.606, 0.0], [-1.041, 1.803, 20.221]], "atoms_ang": ["S 4.164 2.404 1.325", "Cd 2.082 1.202 2.161", "S 2.082 1.202 4.712", "Cd 4.164 2.404 5.615", "S 3.123 4.207 7.918", "Cd 1.041 3.005 8.861", "S 1.041 3.005 11.401", "Cd 3.123 4.207 12.229", "S 3.123 4.207 14.779", "Cd 1.041 3.005 15.613", "S 1.041 3.005 18.163", "Cd 3.123 4.207 18.997"]}}, "free_path": {"highest_energy_mJ_per_m2": {"r2SCAN": 487, "HSE06": 555, "PBEsol": 475, "LDA": 481}, "agreement": "The methods agree on the sign. They span 80, or 16% of their mean size.", "its_share_of_the_vector": 0.5, "curve_r2SCAN": {"share_of_the_vector": [0.062, 0.125, 0.188, 0.25, 0.312, 0.375, 0.438, 0.5, 0.562, 0.625, 0.688, 0.75, 0.812, 0.875, 0.938], "energy_mJ_per_m2": [12.3, 49.2, 110, 193, 291, 388, 460, 487, 460, 388, 291, 193, 110, 49.2, 12.3], "restoring_stress_GPa": [0.95, 1.89, 2.79, 3.53, 3.88, 3.42, 1.98, 0.0, -1.98, -3.42, -3.88, -3.54, -2.79, -1.89, -0.95], "expansion_along_the_normal_ang": [0.0, -0.02, -0.04, -0.07, -0.1, -0.14, -0.17, -0.18, -0.17, -0.14, -0.1, -0.07, -0.04, -0.02, 0.0], "move_to_the_side_ang": [0.01, 0.05, 0.12, 0.22, 0.34, 0.49, 0.63, 0.69, 0.63, 0.49, 0.34, 0.22, 0.12, 0.05, 0.01], "gap_on_the_mesh_eV": [2.14, 2.12, 2.07, 2.01, 1.92, 1.83, 1.76, 1.74, 1.76, 1.83, 1.92, 2.01, 2.07, 2.12, 2.14], "shortest_distance_across_the_plane_ang": ["Cd–S 2.55", "Cd–S 2.57", "Cd–S 2.59", "Cd–S 2.63", "Cd–S 2.69", "Cd–S 2.79", "Cd–S 2.93", "Cd–S 3.09", "Cd–S 2.93", "Cd–S 2.79", "Cd–S 2.69", "Cd–S 2.63", "Cd–S 2.59", "Cd–S 2.57", "Cd–S 2.55"]}, "at_the_highest_point_r2SCAN": {"on_the_coarser_mesh_mJ_per_m2": 487, "nearest_inequivalent_atoms": [{"element": "Cd", "height_ang": -4.52, "neighbours_ang": "3 S at 2.546, 1 S at 2.549", "bader_charge_e": 0.94}, {"element": "S", "height_ang": -1.97, "neighbours_ang": "1 Cd at 2.522, 1 Cd at 2.549, 2 Cd at 2.571", "bader_charge_e": -0.92}, {"element": "Cd", "height_ang": -1.11, "neighbours_ang": "1 S at 2.522, 2 S at 2.571, 2 S at 3.093", "bader_charge_e": 0.98}, {"element": "S", "height_ang": 1.11, "neighbours_ang": "1 Cd at 2.551, 2 Cd at 2.611, 2 Cd at 3.093", "bader_charge_e": -0.98}, {"element": "Cd", "height_ang": 2.08, "neighbours_ang": "1 S at 2.535, 1 S at 2.551, 2 S at 2.611", "bader_charge_e": 0.9}, {"element": "S", "height_ang": 4.61, "neighbours_ang": "1 Cd at 2.535, 3 Cd at 2.543", "bader_charge_e": -0.94}], "cell_ang": [[4.164, 0.0, 0.0], [2.082, 3.606, 0.0], [-1.637, 1.459, 20.116]], "atoms_ang": ["S 4.229 2.441 1.394", "Cd 2.149 1.241 2.232", "S 2.079 1.200 4.780", "Cd 4.131 2.385 5.645", "S 2.606 3.909 7.863", "Cd 0.561 2.728 8.829", "S 0.501 2.693 11.363", "Cd 2.583 3.895 12.194", "S 2.587 3.898 14.742", "Cd 0.505 2.696 15.579", "S 0.506 2.696 18.126", "Cd 2.588 3.898 18.963"]}}, "perfect_crystal_r2SCAN": {"space_group": "P6_3mc (186)", "unstrained_cell_to_which_the_indices_refer": {"a_ang": 4.164, "b_ang": 4.164, "c_ang": 6.765, "alpha": 90.0, "beta": 90.0, "gamma": 120.0}, "bulk_modulus_at_fixed_shape_and_sites_GPa": 60, "unstrained_gap_eV": 1.64, "atoms": [{"element": "S", "neighbours_ang": "3 Cd at 2.544, 1 Cd at 2.550", "bader_charge_e": -0.95}, {"element": "Cd", "neighbours_ang": "3 S at 2.544, 1 S at 2.550", "bader_charge_e": 0.95}]}, "run_times": ["r²SCAN relaxation of the perfect crystal, in the DFT code (4 atoms): 13 s on 8 vCPUs (AMD EPYC).", "a search of paths of slip on the learned potential PET-MAD (8 atoms): 33 s on 16 vCPUs (AMD EPYC).", "r²SCAN single points of the perfect crystal, in the DFT code (12 atoms): 60 s on 8 vCPUs (Intel Xeon).", "r²SCAN relaxations and single points along a slip, in the DFT code, 3 runs (12 atoms): 39 to 1,387 s each on 16 vCPUs (AMD EPYC, AMD EPYC 9755, Intel Xeon Platinum 8488C).", "HSE06 single points on r²SCAN's structures, in the DFT code (12 atoms): 223 s on 16 vCPUs (Intel Xeon).", "PBEsol search for the perfect crystal's volume, in the DFT code (4 atoms): 5 s on 8 vCPUs (AMD EPYC).", "PBEsol single points on r²SCAN's structures, in the DFT code (12 atoms): 27 s on 16 vCPUs (Intel Xeon 6975P-C).", "LDA search for the perfect crystal's volume, in the DFT code (4 atoms): 4 s on 8 vCPUs (AMD EPYC).", "LDA single points on r²SCAN's structures, in the DFT code (12 atoms): 28 s on 16 vCPUs (Intel Xeon)."]}